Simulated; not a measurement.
{"formula": "Ba3Zn2Ga9", "space_group": "Immm", "property": "plasma frequency and Fermi velocity", "method": {"name": "r²SCAN", "program": "The DFT code and BoltzTraP2 26.3.1", "known_error": "In our tests on 28 metals, its plasma frequencies missed the measured ones by 13% in the median and were mostly too high, most of all in the magnets Fe and FeSn, at 1.7 and 2.6 times the measured."}, "notes": ["BoltzTraP2 interpolated the bands from 12388 irreducible k-points. The sums over the Fermi surface are at 300 K, without spin–orbit coupling. The plasma frequency is Drude's, unscreened. All electrons are taken to have one mean free path λ, which isn't calculated. Correlations that make electrons heavier are left out."], "structure": {"cell": {"a": 4.625, "b": 10.003, "c": 13.749}, "sites": [["Ba", "2a", 0, 0, 0], ["Ba", "4i", 0, 0, 0.3114], ["Zn", "4h", 0, 0.2169, 0.5], ["Ga", "2d", 0.5, 0, 0.5], ["Ga", "8l", 0, 0.2725, 0.151], ["Ga", "8l", 0, 0.3643, 0.3399]], "relaxed_in": "r²SCAN", "starting_structure": "a guess, made by putting other elements into a known structure and scaling its cell"}, "values": {"plasma_frequency_eV": 3.75, "rms_fermi_velocity_1e5_m_per_s": 5.88, "resistivity_times_mean_free_path_1e-16_ohm_m2": 22.2, "lowest_plasma_frequency_eV": 3.08, "highest_plasma_frequency_eV": 4.43, "resistivity_times_mean_free_path_along_best_axis_1e-16_ohm_m2": 17.7, "resistivity_times_mean_free_path_along_worst_axis_1e-16_ohm_m2": 30.0}, "ground_state": {"method": "r²SCAN", "program": "dft", "energy_above_hull_meV_per_atom": 127, "magnetic_order": "none"}, "notes_on_the_results": {"notes": ["The plasma frequency is 4.43 eV along c, 3.61 along a and 3.08 along b, with a root mean square of 3.75. On their own k-mesh, these sums have 0.35 states per eV and atom at the Fermi level.", "The resistivity times λ is 17.7 × 10⁻¹⁶ Ω m² along c, 22.1 along a and 30.0 along b, with a harmonic mean of 22.2."]}, "run_times": {"this_property": ["r²SCAN single point with band energies, 20 runs (14 atoms, 135 k-points): from 10 s (bands at 54 k-points) to 3.0 min (bands at 1,980 k-points) on 16 vCPUs, summing to 24 min.", "BoltzTraP2, band interpolation and Boltzmann transport, 5 runs (14 atoms, 6 bands): from 4 s (54 irreducible k-points) to 33 s (2,022 irreducible k-points) on 4 vCPUs (AMD EPYC), summing to 58 s.", "BoltzTraP2, band interpolation and Boltzmann transport, 2 runs (14 atoms, 6 bands): 1.8 min (5,940 irreducible k-points) and 11 min (12,388 irreducible k-points) on 32 vCPUs.", "Together these used 13 vCPU-hours."]}}